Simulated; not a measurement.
{"formula": "La8Sb3As3", "space_group": "C2", "property": "plasma frequency and Fermi velocity", "method": {"name": "r²SCAN+rVV10", "program": "The DFT code and BoltzTraP2 26.3.1", "known_error": "In our tests on 28 metals, its plasma frequencies missed the measured ones by 13% in the median and were mostly too high, most of all in the magnets Fe and FeSn, at 1.7 and 2.6 times the measured."}, "notes": ["BoltzTraP2 interpolated the bands from 375 irreducible k-points. The sums over the Fermi surface are at 300 K, without spin–orbit coupling. The plasma frequency is Drude's, unscreened. All electrons are taken to have one mean free path λ, which isn't calculated. Correlations that make electrons heavier are left out.", "These are the figures of the magnetic order that is given, and can change much with that order."], "caution": "The crystal's structure or ground state is in some doubt; see the notes after the results.", "structure": {"cell": {"a": 13.325, "b": 9.422, "c": 9.38, "beta": 134.36}, "sites": [["La", "4c", 0.0749, 0, 0.3993], ["La", "4c", 0.0791, 0.6231, 0.271], ["La", "4c", 0.1681, 0.3811, 0.7251], ["La", "4c", 0.187, 0.2344, 0.1276], ["Sb", "2a", 0, 0.9252, 0], ["Sb", "4c", 0.2455, 0.5601, 0.1143], ["As", "2b", 0, 0.694, 0.5], ["As", "4c", 0.1224, 0.3095, 0.3682]], "relaxed_in": "r²SCAN+rVV10", "starting_structure": "a guess, made by putting other elements into another crystal's structure, and relaxing or resizing it with learned potentials"}, "values": {"plasma_frequency_eV": 1.74, "rms_fermi_velocity_1e5_m_per_s": 1.91, "resistivity_times_mean_free_path_1e-16_ohm_m2": 33.2, "lowest_plasma_frequency_eV": 1.51, "highest_plasma_frequency_eV": 1.92, "resistivity_times_mean_free_path_along_best_axis_1e-16_ohm_m2": 28.3, "resistivity_times_mean_free_path_along_worst_axis_1e-16_ohm_m2": 41.6, "spin_polarisation_of_current_percent": -18}, "ground_state": {"method": "r²SCAN+rVV10", "program": "dft", "energy_above_hull_meV_per_atom": 42, "magnetic_order": "ferromagnetic", "kind_of_order_is_decided_in_this_method": false}, "notes_on_the_results": {"notes": ["The plasma frequency is 1.92 eV at 5° from c, 1.77 along b and 1.51 at 5° from the normal to the bc plane, with a root mean square of 1.74.", "The resistivity times λ is 28.3 × 10⁻¹⁶ Ω m² at 5° from c, 32.2 along b and 41.6 at 5° from the normal to the bc plane, with a harmonic mean of 33.2.", "The mean plasma frequency is 1.12 eV for the majority spin and 1.34 eV for the minority spin, which add in squares. In these sums the two spins have 0.40 and 0.55 states per eV and atom, with root-mean-square velocities of 1.89 and 1.93 × 10⁵ m/s. With one relaxation time, the current's spin polarisation is 18%, in favour of the minority spin.", "The remaining notes are on the crystal's structure and ground state.", "The magnetic order is undecided, since the lowest states are too close to rank with confidence. DFT often gives a metal weak moments that the real one lacks, so this one's may not be real."]}, "run_times": {"this_property": ["r²SCAN+rVV10 single point with band energies, 5 runs (14 atoms, 6×6×6 k-mesh, spin-polarised): from 2.9 min (bands at 57 k-points) to 5.2 min (bands at 320 k-points) on 16 vCPUs, summing to 21 min.", "BoltzTraP2, band interpolation and Boltzmann transport, 3 runs (14 atoms): from 3 s (12 bands, 57 irreducible k-points) to 3 s (13 bands, 375 irreducible k-points) on 4 vCPUs (AMD EPYC), summing to 9 s.", "Together these used 5.6 vCPU-hours."]}}